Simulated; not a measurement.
{"property": "nucleation of a metal on a surface: a small cluster, flat against heaped", "metal": "Zn", "atoms": 6, "substrate": "bare TiC(100)", "series": ["Zn clusters on bare TiC(100), by the number of atoms", "Clusters of 6 atoms on bare TiC(100), by the metal", "Clusters of 6 Zn atoms, by the substrate"], "slab": "The slab was cut from the bulk crystal, with 4 atomic layers. The lowest 2 are held at the bulk's places. Its cell has 104 atoms. ", "method": "Plane-wave PAW DFT, with a dipole correction, a 3×3 k-mesh and 0.15 eV of Gaussian smearing, from which the energies are extrapolated to none. r²SCAN+rVV10 (cutoff 450 eV) chose the structures. RPBE (420 eV) and PBEsol (420 eV) relaxed those again wherever they give a value, with no wider search. All are on r²SCAN+rVV10's lattice. In the DFT code each final energy had a search for lower electronic states with collinear spins, which doesn't try every magnetic order. There is no spin–orbit, zero-point or thermal term, and no vibrations were calculated. The free atom is in each method's lowest state, which needn't be the real atom's.", "search": "The learned potentials PET-MAD-S v1.6.0 and PET-OMat-S v1.0.0 (with D3) and a third one relaxed 490 random, grown and altered starts, and any that split or came within 4.3 Å of its periodic image was dropped. r²SCAN+rVV10 at 450 eV on a 2×2 k-mesh shifted off Γ began to relax 21 of their low structures, and went on with 5, of which 3 had the full settings. A potential also chose some of the relaxations' steps, but every structure here ends on DFT's own forces (at most 0.06 eV/Å, or 0.08 in the other relaxed methods).", "definitions": "A cluster is heaped if an atom sits on top of others, or stands over 1.2 Å above one and clearly further from the slab, so an upright one counts. Any other is called flat, and can be tilted, puckered or even three-dimensional. Either may be a saddle. One under which a bond of the slab has parted counts apart, as reacted. Reactions, alloying and defects weren't searched for. But for their difference, the energies are of the lower of flat and heaped, and a positive binding is a gain.", "known_errors": "This method missed our own marks against measurements. In r²SCAN+rVV10, dimers' binding on metals had a median error of 47% (0.09 eV; always guessing the measured median gives 34%), too strong in 6 of 14, with the right sign in 10 of 11 changes over 0.1 eV. Lone atoms' binding, nearly all on metals, had a median error of 26% (0.53 eV; always guessing the measured median gives 15%), too strong in 21 of 26, with the right sign in 48 of 62 changes over 0.1 eV. Whether the flat cluster of six is the lower gave the observed wetting in 50 of 59 pairs, and wrongly said 'wets' in 9 and 'does not wet' in 0, while guessing that metals alone are wetted gets 50. No nitride, silica or passivated face was among these. A search of twice the effort from another seed, on 25 random pairs of this sort, ended over 0.1 eV lower for 8 of 129 structures and as much higher for 1 (by at most 1.2 eV, or 11% of that one's binding against free atoms). It found 6 forms that the first hadn't, and missed 3. With a denser mesh (and a metal one layer thicker) or a wider sheet, the binding per atom of 12 clusters of four against free atoms moved by at most 0.09 eV (2%). Heaped less flat moved by at most 0.11 eV (10% of its mean size), but for one case whose new search missed the lowest heap, by 2.0 eV.", "doubts": ["Some of these results are doubtful; see the notes after them."], "energies_eV": {"heaped less flat, for the whole cluster (positive if flat is lower)": {"r²SCAN+rVV10": 0.01, "RPBE": 0.02, "PBEsol": 0.04}, "binding per atom, against lone adatoms": {"r²SCAN+rVV10": 0.89, "RPBE": 0.39, "PBEsol": 0.87}, "binding of the last atom, against a lone adatom": {"r²SCAN+rVV10": 0.93, "RPBE": 0.47, "PBEsol": 0.97}, "energy per atom over the bulk metal": {"r²SCAN+rVV10": 0.37, "RPBE": 0.31, "PBEsol": 0.33}, "binding per atom, against free atoms": {"r²SCAN+rVV10": 1.32, "RPBE": 0.43, "PBEsol": 1.26}, "binding against two clusters, of 4 and 2 atoms": {"r²SCAN+rVV10": 0.95, "RPBE": 0.68, "PBEsol": 0.93}, "binding against two clusters, of 3 and 3 atoms": {"r²SCAN+rVV10": 0.91, "RPBE": 0.64, "PBEsol": 1.1}}, "agreement_on_the_sign": {"heaped less flat, for the whole cluster (positive if flat is lower)": "too close to tell, as a value is within 0.05 eV of zero", "binding per atom, against lone adatoms": "all 3 methods agree"}, "structures_in_r²SCAN+rVV10": {"surface_cell_ang": [[11.02, 0.0], [0.0, 11.02]], "flat": {"shape": "planar", "raised_atoms": 0, "distances_between_neighbours_ang": [2.39, 2.39, 2.43, 2.47, 2.48, 2.94, 2.96], "each_atom's_nearest_in_the_slab_ang": ["C 2.12", "C 2.02", "C 2.29", "C 2.02", "C 2.07", "C 2.05"], "heights_over_the_clean_slab's_highest_atom_but_H_ang": [1.96, 1.95, 2.23, 1.95, 2.05, 2.02], "largest_move_of_a_slab_atom_but_H_ang": 0.13, "bader_charge_e": 1.16, "atoms'_Hirshfeld_moments_muB": [0.0, 0.0, 0.0, 0.0, 0.0, 0.0], "moment_of_the_cell_muB": 0.0, "work_function_eV": 3.97, "binding_within_the_cluster_lifted_off_and_frozen_eV": 0.7, "binding_of_that_frozen_cluster_to_the_slab_eV": 7.21, "distance_to_its_periodic_image_ang": 5.3, "atoms_from_its_middle_ang": ["Zn 1.70 2.56 -0.07", "Zn -1.23 2.29 -0.08", "Zn 0.35 0.51 0.20", "Zn 2.59 -0.26 -0.08", "Zn -1.03 -1.54 0.02", "Zn -2.38 -3.56 0.00"], "nearest_slab_atoms_ang": ["C 3.18 -0.79 -1.93", "C -1.96 2.63 -1.93", "C -2.80 -4.19 -1.91", "C -1.09 -1.63 -2.04", "C 2.31 3.46 -1.89", "C 0.61 0.92 -2.03", "Ti 0.18 3.08 -2.19", "Ti 2.77 1.36 -2.19", "Ti 1.02 -1.23 -2.15", "Ti -1.53 0.47 -2.15", "Ti -3.25 -2.02 -2.16", "Ti -0.62 -3.77 -2.16", "Ti -2.37 4.74 -2.12", "Ti 5.29 -0.35 -2.13"]}, "heaped": {"shape": "three-dimensional", "raised_atoms": 1, "distances_between_neighbours_ang": [2.36, 2.36, 2.39, 2.44, 2.49, 2.67, 2.68, 2.73, 2.81], "each_atom's_nearest_in_the_slab_ang": ["C 2.06", "C 2.05", "C 1.99", "C 2.00", "Ti 3.62", "C 1.99"], "heights_over_the_clean_slab's_highest_atom_but_H_ang": [2.04, 2.0, 1.98, 2.03, 3.43, 1.96], "largest_move_of_a_slab_atom_but_H_ang": 0.11, "bader_charge_e": 0.87, "atoms'_Hirshfeld_moments_muB": [0.0, 0.0, 0.0, 0.0, 0.0, 0.0], "moment_of_the_cell_muB": 0.0, "work_function_eV": 4.22, "binding_within_the_cluster_lifted_off_and_frozen_eV": 1.29, "binding_of_that_frozen_cluster_to_the_slab_eV": 6.6, "distance_to_its_periodic_image_ang": 6.4, "atoms_from_its_middle_ang": ["Zn -1.35 -0.05 -0.20", "Zn -2.83 -2.00 -0.24", "Zn 0.10 2.19 -0.26", "Zn 2.50 0.88 -0.21", "Zn 0.66 0.42 1.19", "Zn 0.92 -1.44 -0.28"], "nearest_slab_atoms_ang": ["C 1.00 -1.78 -2.24", "C 0.13 2.53 -2.23", "C 2.70 0.79 -2.20", "C -3.25 -2.63 -2.15", "C -1.55 -0.02 -2.25", "Ti -1.10 -2.21 -2.37", "Ti -3.70 -0.43 -2.35", "Ti 0.55 0.37 -2.43", "Ti 2.28 2.95 -2.32", "Ti -2.01 2.10 -2.35", "Ti 3.15 -1.34 -2.34", "Ti 4.83 1.24 -2.35", "Ti -0.29 4.64 -2.35", "Ti 1.44 -3.89 -2.35"]}}, "lone_adatom": {"binding_against_the_free_atom_eV": {"r²SCAN+rVV10": 0.42, "RPBE": 0.04, "PBEsol": 0.38}, "in_r²SCAN+rVV10": {"each_atom's_nearest_in_the_slab_ang": ["Ti 2.81"], "heights_over_the_clean_slab's_highest_atom_but_H_ang": [2.73], "largest_move_of_a_slab_atom_but_H_ang": 0.02, "bader_charge_e": 0.02, "atoms'_Hirshfeld_moments_muB": [0.0], "moment_of_the_cell_muB": 0.0, "work_function_eV": 4.38}}, "free_atom's_unpaired_electrons": {"r²SCAN+rVV10": 0.0, "RPBE": 0.0, "PBEsol": 0.0}, "bulk_metal_cohesive_energy_eV": {"r²SCAN+rVV10": 1.69, "RPBE": 0.74, "PBEsol": 1.58}, "clean_slab_in_r²SCAN+rVV10": {"work_function_eV": 4.5}, "other_runs": "Those of the lone adatom, the clean slab and the other references are in this pair's record of two atoms, and each smaller cluster's in its own.", "notes_on_the_results": {"doubts": ["With 6 Zn a learned potential gave a lower structure that came too near its periodic image, such as an endless chain, so a larger cell may hold a lower and longer shape."]}, "run_times": ["relaxations with a learned potential, and not DFT, 5 runs (110 atoms): 1 to 10 s each on one shared H100.", "search for a cluster's structures on the learned potential PET-MAD-S v1.6.0 (110 atoms): 833 s on 8 vCPUs (AMD EPYC).", "search for a cluster's structures on the learned potential PET-OMat-S v1.0.0 (110 atoms): 239 s on 8 vCPUs (Intel Xeon).", "r²SCAN+rVV10 points of a first look at a cluster, in the DFT code, 10 runs (110 atoms): 10 to 12 s each on one H100.", "r²SCAN+rVV10 points of a first look at a cluster (first steps chosen on PET-MAD-S v1.6.0, corrected to them), in the DFT code, 6 runs (110 atoms): 18 to 27 s each on one H100.", "r²SCAN+rVV10 points of a first look at a cluster (first steps chosen on PET-OMat-S v1.0.0, corrected to them), in the DFT code, 5 runs (110 atoms): 17 to 19 s each on one H100.", "r²SCAN+rVV10 points that relax a cluster, in the DFT code, 2 runs (110 atoms): 11 to 13 s each on one H100.", "r²SCAN+rVV10 points that relax a cluster, with the search for lower states, in the DFT code (110 atoms): 41 s on one H100.", "r²SCAN+rVV10 points that relax a cluster, with the search for lower states (first steps chosen on PET-MAD-S v1.6.0, corrected to them), in the DFT code, 2 runs (110 atoms): 42 to 44 s each on one H100.", "RPBE points that relax a cluster, with the search for lower states, in the DFT code (110 atoms): 31 s on one H100.", "PBEsol points that relax a cluster, with the search for lower states, in the DFT code (110 atoms): 24 s on one H100.", "r²SCAN+rVV10 single points of a cluster lifted off its slab, with the search for lower states, in the DFT code, 2 runs (6 atoms): 10 to 16 s each on one H100.", "RPBE points that relax a cluster, with the search for lower states (first steps chosen on PET-MAD-S v1.6.0, corrected to them), in the DFT code (110 atoms): 38 s on one H100.", "PBEsol points that relax a cluster, with the search for lower states (first steps chosen on PET-MAD-S v1.6.0, corrected to them), in the DFT code (110 atoms): 31 s on one H100."]}